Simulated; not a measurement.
{"series": "Wet etching by HF with H₃PO₄, with 3 further water molecules: Si–OSiH₃, with OH or F on the centre", "what_changes": "the number of F groups on the centre", "about": "These values are gathered from the members' own records, and the series may have further members that aren't given here. A pair of members is compared in the methods that have both. The methods disagree on it if two put it in opposite orders, each by more than any stated margin, and it's otherwise too close to tell if one is within that margin. Signs are counted likewise. A percentage is null where the mean size is within the margin. Agreement between methods doesn't show that they're right.", "quantities": [{"quantity": "the free-energy barrier at 25 °C, in kJ/mol, as the largest rise from the separate reactants, their complex or an intermediate", "methods_and_checks": ["Each cluster is a free molecule, whose name gives the bond that breaks after a dash, or as atoms 1 and 2 of its SMILES, and one step's rate isn't a film's etch rate. The functionals' values are def2-TZVPD single points by PySCF 2.15.1, in SMD water unless another continuum is named, on B3LYP-D4's structures, which a learned potential proposed, and with B3LYP-D4's vibrations. Any CCSD(T) is Psi4 1.11's DLPNO, with MP2's correction to the basis limit and ωB97M-V's solvation. The separate reactants are the cluster alone, and the etchant with its waters, each at 1 mol/L but for water, which is pure. Every method's barrier is along the path whose top is the lowest found by ωB97M-V, though it may start from a minimum beside that path, and every method's highest free energy is on that same path, which needn't be the lowest by the other methods. These calculations missed their check against measurements. ωB97M-V's barriers are 13 kJ/mol (17%) off on average for molecules in water, and order 49 of 53 clearly different pairs rightly, but its differences are about as far off as the measured ones are large. Against films' etch rates it's 27 kJ/mol (30%) off for Si, Ge and their compounds, and 44 (54%) too low for metals' oxides. It orders only 24 of 35 clear pairs of films rightly, and wrongly makes nitride faster than silica in dilute HF, and Ge slower than Si in H₂O₂.", "The etchant's parts start together, and the cost of bringing them together from a dilute bath is left out."], "members": [{"member": "Si(OH)₃–OSiH₃", "note": "Associative. Its zero leaves out the coming together of HF and H₃PO₄ from a dilute bath, whose free energy is +3 kJ/mol by ωB97M-V at 1 mol/L, from three waters round each.", "ωB97M-V": 52.0, "PBE0-D3(BJ)": 49.8, "r²SCAN-D4": 43.0, "LC-ωPBE-D3(BJ)": 52.8, "ωB97M-V in C-PCM": 58.6}, {"member": "Si(OH)₂F–OSiH₃", "note": "Associative. Its zero leaves out the coming together of HF and H₃PO₄ from a dilute bath, whose free energy is +3 kJ/mol by ωB97M-V at 1 mol/L, from three waters round each.", "ωB97M-V": 45.8, "PBE0-D3(BJ)": 45.4, "r²SCAN-D4": 36.2, "LC-ωPBE-D3(BJ)": 48.1, "ωB97M-V in C-PCM": 53.1}, {"member": "SiF₃–OSiH₃", "note": "Associative. Its zero leaves out the coming together of HF and H₃PO₄ from a dilute bath, whose free energy is +3 kJ/mol by ωB97M-V at 1 mol/L, from three waters round each.", "ωB97M-V": 37.3, "PBE0-D3(BJ)": 40.8, "r²SCAN-D4": 37.1, "LC-ωPBE-D3(BJ)": 39.7, "ωB97M-V in C-PCM": 50.6}], "agreement": {"margin": 4.0, "all methods": {"on_each_member's_sign": {"agree": 3, "disagree": 0}, "on_each_pair's_order": {"agree": 2, "disagree": 0, "too_close_to_tell": 1}}, "PBE0-D3(BJ) against ωB97M-V": {"on_each_member's_sign": {"agree": 3, "disagree": 0}, "on_each_pair's_order": {"agree": 3, "disagree": 0}, "mean_difference": 0.3, "mean_absolute_difference_as_percent_of_the_mean_size": 4.5, "mean_absolute_difference_in_changes_between_members_as_percent_of_their_mean_size": 38.8}, "r²SCAN-D4 against ωB97M-V": {"on_each_member's_sign": {"agree": 3, "disagree": 0}, "on_each_pair's_order": {"agree": 2, "disagree": 0, "too_close_to_tell": 1}, "mean_difference": -6.27, "mean_absolute_difference_as_percent_of_the_mean_size": 13.9, "mean_absolute_difference_in_changes_between_members_as_percent_of_their_mean_size": 63.9}, "LC-ωPBE-D3(BJ) against ωB97M-V": {"on_each_member's_sign": {"agree": 3, "disagree": 0}, "on_each_pair's_order": {"agree": 3, "disagree": 0}, "mean_difference": 1.83, "mean_absolute_difference_as_percent_of_the_mean_size": 4.1, "mean_absolute_difference_in_changes_between_members_as_percent_of_their_mean_size": 10.9}, "ωB97M-V in C-PCM against ωB97M-V": {"on_each_member's_sign": {"agree": 3, "disagree": 0}, "on_each_pair's_order": {"agree": 2, "disagree": 0, "too_close_to_tell": 1}, "mean_difference": 9.07, "mean_absolute_difference_as_percent_of_the_mean_size": 20.1, "mean_absolute_difference_in_changes_between_members_as_percent_of_their_mean_size": 45.6}}}, {"quantity": "the path's highest free energy above the separate reactants at 25 °C, in kJ/mol", "methods_and_checks": ["Each cluster is a free molecule, whose name gives the bond that breaks after a dash, or as atoms 1 and 2 of its SMILES, and one step's rate isn't a film's etch rate. The functionals' values are def2-TZVPD single points by PySCF 2.15.1, in SMD water unless another continuum is named, on B3LYP-D4's structures, which a learned potential proposed, and with B3LYP-D4's vibrations. Any CCSD(T) is Psi4 1.11's DLPNO, with MP2's correction to the basis limit and ωB97M-V's solvation. The separate reactants are the cluster alone, and the etchant with its waters, each at 1 mol/L but for water, which is pure. Every method's barrier is along the path whose top is the lowest found by ωB97M-V, though it may start from a minimum beside that path, and every method's highest free energy is on that same path, which needn't be the lowest by the other methods. These calculations missed their check against measurements. ωB97M-V's barriers are 13 kJ/mol (17%) off on average for molecules in water, and order 49 of 53 clearly different pairs rightly, but its differences are about as far off as the measured ones are large. Against films' etch rates it's 27 kJ/mol (30%) off for Si, Ge and their compounds, and 44 (54%) too low for metals' oxides. It orders only 24 of 35 clear pairs of films rightly, and wrongly makes nitride faster than silica in dilute HF, and Ge slower than Si in H₂O₂.", "The etchant's parts start together, and the cost of bringing them together from a dilute bath is left out."], "members": [{"member": "Si(OH)₃–OSiH₃", "ωB97M-V": 52.0, "PBE0-D3(BJ)": 49.8, "r²SCAN-D4": 43.0, "LC-ωPBE-D3(BJ)": 52.8, "ωB97M-V in C-PCM": 58.6}, {"member": "Si(OH)₂F–OSiH₃", "ωB97M-V": 45.8, "PBE0-D3(BJ)": 45.4, "r²SCAN-D4": 36.2, "LC-ωPBE-D3(BJ)": 48.1, "ωB97M-V in C-PCM": 53.1}, {"member": "SiF₃–OSiH₃", "ωB97M-V": 37.3, "PBE0-D3(BJ)": 40.2, "r²SCAN-D4": 31.3, "LC-ωPBE-D3(BJ)": 38.0, "ωB97M-V in C-PCM": 50.6}], "agreement": {"margin": 4.0, "all methods": {"on_each_member's_sign": {"agree": 3, "disagree": 0}, "on_each_pair's_order": {"agree": 2, "disagree": 0, "too_close_to_tell": 1}}, "PBE0-D3(BJ) against ωB97M-V": {"on_each_member's_sign": {"agree": 3, "disagree": 0}, "on_each_pair's_order": {"agree": 3, "disagree": 0}, "mean_difference": 0.1, "mean_absolute_difference_as_percent_of_the_mean_size": 4.1, "mean_absolute_difference_in_changes_between_members_as_percent_of_their_mean_size": 34.7}, "r²SCAN-D4 against ωB97M-V": {"on_each_member's_sign": {"agree": 3, "disagree": 0}, "on_each_pair's_order": {"agree": 3, "disagree": 0}, "mean_difference": -8.2, "mean_absolute_difference_as_percent_of_the_mean_size": 18.2, "mean_absolute_difference_in_changes_between_members_as_percent_of_their_mean_size": 24.5}, "LC-ωPBE-D3(BJ) against ωB97M-V": {"on_each_member's_sign": {"agree": 3, "disagree": 0}, "on_each_pair's_order": {"agree": 3, "disagree": 0}, "mean_difference": 1.27, "mean_absolute_difference_as_percent_of_the_mean_size": 2.8, "mean_absolute_difference_in_changes_between_members_as_percent_of_their_mean_size": 10.9}, "ωB97M-V in C-PCM against ωB97M-V": {"on_each_member's_sign": {"agree": 3, "disagree": 0}, "on_each_pair's_order": {"agree": 2, "disagree": 0, "too_close_to_tell": 1}, "mean_difference": 9.07, "mean_absolute_difference_as_percent_of_the_mean_size": 20.1, "mean_absolute_difference_in_changes_between_members_as_percent_of_their_mean_size": 45.6}}}]}